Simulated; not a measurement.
{"formula": "Rb4PoO", "space_group": "Cmcm", "property": "effective masses", "method": {"name": "r²SCAN+rVV10 without spin–orbit coupling or phonons, as the bare bands' conductivity masses, averaged over each edge's carriers at 300 K", "program": "The DFT code and BoltzTraP2 26.3.1"}, "notes": ["A carrier's mass is the harmonic mean over directions.", "The distance to the next band is the least at one k-point, among the states within 0.1 eV of the edge.", "A density-of-states mass gives the effective density of states at 300 K, and can lie under the conductivity mass where a band isn't parabolic.", "Spin–orbit coupling on its heavy atoms can change the masses markedly.", "Coordinates of k are in the reciprocal axes of the conventional cell.", "The remaining notes are on the crystal's structure and ground state.", "Nearly all the compounds of Po from which the hull is built are copies of like elements' compounds, so a missing competing phase is likelier than usual."], "caution": "Some of these results are doubtful; see the notes after them.", "structure": {"cell": {"a": 5.75, "b": 19.111, "c": 7.939}, "sites": [["Rb", "4a", 0, 0, 0], ["Rb", "4c", 0, 0.4203, 0.25], ["Rb", "8f", 0, 0.1899, 0.5074], ["Po", "4c", 0, 0.6229, 0.25], ["O", "4c", 0, 0.8975, 0.25]], "relaxed_in": "r²SCAN+rVV10", "starting_structure": "a guess, made by putting other elements into another crystal's structure, with its cell estimated from like compounds, by learned potentials and a fit to DFT's volumes"}, "values": {"electron_mass_mₑ": 0.28, "electron_masses_by_direction_mₑ": {"along c": 0.27, "along b": 0.27, "along a": 0.3}, "electron_density_of_states_mass_mₑ": 0.27, "effective_density_of_conduction_states_at_300_K_per_cm3": 3.6e+18, "conduction_bottom_at": "Γ", "distance_to_the_next_conduction_band_eV": 1.07, "hole_mass_mₑ": 9.1, "hole_masses_by_direction_mₑ": {"along c": 4.3, "along a": 15, "along b": 31}, "hole_density_of_states_mass_mₑ": 6.6, "effective_density_of_valence_states_at_300_K_per_cm3": 4.3e+20, "valence_top_at": "zone-boundary point k = (0, 1, 0)", "distance_to_the_next_valence_band_eV": 0.0}, "ground_state": {"method": "r²SCAN+rVV10", "program": "dft", "energy_above_hull_meV_per_atom": 16, "magnetic_order": "none"}, "notes_on_the_results": {"notes": ["The remaining notes are on the crystal's structure and ground state.", "Spin–orbit coupling narrows the gap in r²SCAN+rVV10 little, if at all. In our tests on such compounds of Pb, Bi or Po, that gap was typically 20 to 30% narrower than HSE06's, which may itself be too wide."], "on_the_method": {"known_error": "We have no test on bands as narrow as its holes', whose masses depend strongly on the functional, and whose real carriers often hop as small polarons, while in our tests the electrons' masses of 12 semiconductors were 8% off HSE06's."}}, "run_times": {"this_property": ["r²SCAN+rVV10 single point with band energies, 6 runs (12 atoms, 24 k-points): from 9 s (bands at 34 k-points) to 60 s (bands at 320 k-points) on 16 vCPUs, summing to 3.1 min.", "BoltzTraP2, band interpolation and Boltzmann transport (12 atoms, 7 bands, 226 irreducible k-points): 9 s on 4 vCPUs (Intel Xeon).", "Together these used 51 vCPU-minutes."]}}